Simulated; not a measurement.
{"material": "Cm ScAl₃N₄(010) [wurtzite (11-20)] on P-3m1 ZrSe₂(0001)", "family": "junctions of semiconductors and insulators", "design": {"substrate": "ZrSe2", "film": "ScAl3N4", "fit": 1}, "method": "One abrupt interface between two stoichiometric slabs in vacuum, at 0 K, with the film strained to the substrate. Indices are on the axes of each space group's standard setting. Each crystal was relaxed beforehand in r²SCAN+rVV10 in VASP. The learned potential PET-MAD ranked its faces and endings, and with D3 chose the arrangement, and but for magnetic metals and some other magnets set the film's thinning and inner displacements and each slab's far face, which DFT holds as they are. r²SCAN+rVV10 in our DFT code (PAW, 480 eV, dipole correction) relaxed up to 6 Å on each side of the interface, and the same atoms of each slab alone, for up to three pairs of endings. The values are those of the pair with the highest work of separation less the cost of its two cuts, which is the potential's less what the bare slabs gain in DFT. Band edges are those of the unstrained bulk crystals in HSE06, plus any spin–orbit shift from r²SCAN in VASP, lined up by the atoms' potentials in each slab's middle, and followed to the interface along any field there.", "check_against_measurements": {"summary": "The valence offsets were compared with published measurements on 103 pairs, whatever face was measured, and the conduction offsets on 40, many of them derived from measured gaps. They were 0.91 and 0.93 eV off (root mean square). Half of the valence offsets were within 0.38 eV, but 19 missed by over 1 eV, and the worst by 3.9 eV. Sorted afterwards, those with a face that is said to be made neutral by a partly filled plane, or with a warning of a field, did no better than predicting no change, and those with a gap of over 6 eV were about 1.2 eV off. The work and the dipole are unchecked. About a fifth of the library was added after this comparison: most of its magnets, ordered alloys and semimetals, every crystal of over 24 atoms, and those with Pr, Nd or a noble gas.", "properties": {"valence offset": {"bar": "missed, with a mean error in a change of 0.92 eV, against a bar of 0.35 and 1.76 for predicting no change", "least_change_taken_as_resolved": "0.95 eV"}, "conduction offset": {"bar": "missed, with a mean error in a change of 0.70 eV, against a bar of 0.35 and 1.42 for predicting no change", "least_change_taken_as_resolved": "0.95 eV"}}}, "known_limit": "Our DFT code often warns that a k-mesh, which is shifted off Γ, lacks the crystal's symmetry. For 107 bulk crystals with that warning, the HSE06 gaps were within 0.1 eV of VASP's. Its effect on the slabs is untested.", "warnings": ["ScAl₃N₄ is a small ordered cell, which stands for a crystal whose mixed atoms are usually disordered. Its gap and band edges may differ from a random one's by a few tenths of an eV.", "Nothing tests how far the two crystals would react in time, or whether this interface could be grown. Other faces, endings or oxygen contents can give very different values."], "substrate": {"formula": "ZrSe2", "space_group": "P-3m1", "lattice_lengths_A": [3.796, 3.796, 6.192], "face": "(0001)", "cells_in_the_ending": 1, "outer_planes_before_relaxing": "Se, Zr at 1.6 Å", "on_the_relaxed_bare_face": "each element's outermost atom lies at a depth of 0.0 Å for Se and 1.6 Å for Zr", "hse06_gap_eV": 0.85, "r2scan_rvv10_gap_without_spin_orbit_coupling_eV": 0.6, "spin_orbit_coupling_included": true, "bare_ionisation_energy_eV": 5.94, "bare_electron_affinity_eV": 5.1}, "film": {"formula": "ScAl3N4", "space_group": "Cm", "lattice_lengths_A": [11.554, 3.202, 5.592], "face": "(010)", "cells_in_the_ending": 1, "outer_planes_before_relaxing": "ScAl₃N₄, ScAl₃N₄ at 1.6 Å", "on_the_relaxed_bare_face": "each element's outermost atom lies at a depth of 0.0 Å for Sc, 0.1 Å for N and 0.4 Å for Al", "note": "The lattice lengths are the unstrained crystal's, and the bare levels the strained film's.", "hse06_gap_eV": 5.04, "r2scan_rvv10_gap_without_spin_orbit_coupling_eV": 4.23, "spin_orbit_coupling_included": false, "bare_ionisation_energy_eV": 6.05, "bare_electron_affinity_eV": 1.01}, "fit": "2 cells of ScAl₃N₄(010) on 9 of ZrSe₂(0001), with [001] along [11-20], in 112.3 Å² and 300 atoms; the film is strained by +1.8% and −2.5% in the plane and +0.4% along its normal", "values": {"valence_offset_eV": -0.6, "conduction_offset_eV": 3.59, "work_of_separation_J_per_m2": 0.41, "shortest_distance_across_A": 2.72, "interface_dipole_eV": -0.5, "alignment": "straddling (type I), with the lower conduction edge in ZrSe₂ and the higher valence edge in ZrSe₂"}, "standard_errors": {}, "definitions": {"valence_offset_eV": "The film's valence edge less the substrate's.", "conduction_offset_eV": "The film's conduction edge less the substrate's.", "work_of_separation_J_per_m2": "The energy to part the interface into two relaxed slabs, with the film still strained.", "shortest_distance_across_A": "The shortest distance between an atom of the substrate and one of the film.", "interface_dipole_eV": "How far joining raises the film's levels against the substrate's, from where a common vacuum level puts them."}, "search": ["the learned potential PET-MAD, with D3's dispersion, relaxed 32 placings, and has a work of separation of 0.53 J/m² for this one", "ZrSe₂ ends, before relaxing and in one cell of its face, in Se, Zr at 1.6 Å", "ScAl₃N₄ ends, before relaxing and in one cell of its face, in ScAl₃N₄, ScAl₃N₄ at 1.6 Å", "ScAl₃N₄'s indices are on its ordered cell's axes, and its (010) is the (11-20) face of its parent wurtzite"], "other_endings": [], "bonding": "shortest distance across 2.72 Å (N–Se, the film's atom first); contacts within 1.17 times their covalent radii and 0.7 Å of both atoms' shortest: Sc–Se 3.6 per nm² at 3.02–3.32 Å", "structure": {"cell_A": [[11.388, 0.0, 0.0], [-5.694, 9.862, 0.0], [0.0, 0.0, 56.0]], "symbols": "Se Zr Se Se Zr Se Se Zr Se Se Zr Se Se Zr Se Se Zr Se Se Zr Se Se Zr Se Se Zr Se Se Zr Se Se Zr Se Se Zr Se Se Zr Se Se Zr Se Se Zr Se Se Zr Se Se Zr Se Se Zr Se Se Zr Se Se Zr Se Se Zr Se Se Zr Se Se Zr Se Se Zr Se Se Zr Se Se Zr Se Se Zr Se Se Zr Se Se Zr Se Se Zr Se Se Zr Se Se Zr Se Se Zr Se Se Zr Se Se Zr Se Se Zr Se Sc Al Al Al N N N N Sc Al Al Al N N N N Sc Al Al Al N N N N Sc Al Al Al N N N N Sc Al Al Al N N N N Sc Al Al Al N N N N Sc Al Al Al N N N N Sc Al Al Al N N N N Sc Al Al Al N N N N Sc Al Al Al N N N N Sc Al Al Al N N N N Sc Al Al Al N N N N Sc Al Al Al N N N N Sc Al Al Al N N N N Sc Al Al Al N N N N Sc Al Al Al N N N N Sc Al Al Al N N N N Sc Al Al Al N N N N Sc Al Al Al N N N N Sc Al Al Al N N N N Sc Al Al Al N N N N Sc Al Al Al N N N N Sc Al Al Al N N N N Sc Al Al Al N N N N", "substrate_atoms": 108, "positions_from_the_learned_potential_A": [[1.9, 1.1, 6.9], [5.69, 9.85, 8.47], [-0.0, 2.19, 10.02], [1.9, 1.1, 13.04], [0.0, 0.0, 14.61], [-0.0, 2.19, 16.18], [1.9, 1.1, 19.24], [0.0, 0.0, 20.8], [-0.0, 2.19, 22.37], [1.94, 1.07, 25.39], [5.68, 9.83, 26.89], [-0.02, 2.19, 28.43], [0.0, 4.38, 6.9], [9.48, 3.28, 8.47], [-1.9, 5.48, 10.02], [-0.0, 4.38, 13.04], [-1.9, 3.29, 14.61], [-1.9, 5.48, 16.18], [-0.0, 4.38, 19.24], [-1.9, 3.29, 20.8], [-1.9, 5.48, 22.37], [0.02, 4.41, 25.37], [-1.9, 3.31, 26.87], [-1.9, 5.5, 28.5], [-1.9, 7.67, 6.9], [7.59, 6.57, 8.47], [-3.8, 8.77, 10.02], [-1.9, 7.67, 13.04], [-3.8, 6.57, 14.61], [-3.8, 8.77, 16.18], [-1.9, 7.67, 19.24], [-3.8, 6.57, 20.8], [-3.8, 8.77, 22.37], [-1.88, 7.7, 25.41], [-3.78, 6.6, 26.93], [-3.85, 8.77, 28.56], [5.7, 1.1, 6.9], [-1.9, 9.85, 8.47], [3.79, 2.19, 10.02], [5.69, 1.1, 13.04], [3.8, -0.0, 14.61], [3.8, 2.19, 16.18], [5.69, 1.1, 19.24], [3.8, -0.0, 20.8], [3.8, 2.19, 22.37], [5.67, 1.05, 25.39], [-1.91, 9.86, 27.02], [3.8, 2.2, 28.57], [3.8, 4.38, 6.9], [1.89, 3.28, 8.47], [1.9, 5.48, 10.02], [3.8, 4.38, 13.04], [1.9, 3.29, 14.61], [1.9, 5.48, 16.18], [3.8, 4.38, 19.24], [1.9, 3.29, 20.8], [1.9, 5.48, 22.37], [3.8, 4.37, 25.37], [1.91, 3.27, 26.9], [1.91, 5.45, 28.56], [1.9, 7.67, 6.9], [-0.0, 6.57, 8.47], [-0.0, 8.77, 10.02], [1.9, 7.67, 13.04], [-0.0, 6.57, 14.61], [-0.0, 8.77, 16.18], [1.9, 7.67, 19.24], [-0.0, 6.57, 20.8], [-0.0, 8.77, 22.37], [1.89, 7.65, 25.37], [0.0, 6.58, 26.94], [0.07, 8.77, 28.52], [9.49, 1.1, 6.9], [1.89, 9.85, 8.47], [7.59, 2.19, 10.02], [9.49, 1.1, 13.04], [7.59, -0.0, 14.61], [7.59, 2.19, 16.18], [9.49, 1.1, 19.24], [7.59, -0.0, 20.8], [7.59, 2.19, 22.37], [9.49, 1.11, 25.34], [1.94, 9.85, 26.92], [7.62, 2.21, 28.51], [7.59, 4.38, 6.9], [5.69, 3.28, 8.47], [5.69, 5.48, 10.02], [7.59, 4.38, 13.04], [5.69, 3.29, 14.61], [5.69, 5.48, 16.18], [7.59, 4.38, 19.24], [5.69, 3.29, 20.8], [5.69, 5.48, 22.37], [7.58, 4.4, 25.36], [5.71, 3.24, 26.89], [5.71, 5.45, 28.48], [5.7, 7.67, 6.9], [3.79, 6.57, 8.47], [3.79, 8.77, 10.02], [5.69, 7.67, 13.04], [3.8, 6.57, 14.61], [3.8, 8.77, 16.18], [5.69, 7.67, 19.24], [3.8, 6.57, 20.8], [3.8, 8.77, 22.37], [5.7, 7.63, 25.37], [3.78, 6.57, 26.94], [3.8, 8.76, 28.44], [3.13, 8.77, 49.1], [7.02, 1.1, 48.51], [8.52, 3.61, 48.65], [1.43, 6.16, 48.63], [1.18, 9.2, 48.79], [8.68, 1.8, 48.74], [1.28, 4.41, 49.03], [3.08, 6.83, 48.75], [5.88, 3.85, 47.42], [3.99, 6.2, 47.28], [5.91, 8.62, 47.31], [9.75, 1.26, 47.28], [3.86, 4.29, 47.28], [5.9, 6.66, 47.27], [4.16, 9.26, 47.39], [0.2, 1.76, 47.22], [3.06, 8.73, 45.74], [6.82, 1.2, 45.63], [8.7, 3.7, 45.67], [1.19, 6.2, 45.65], [1.03, 9.16, 45.67], [8.72, 1.73, 45.67], [1.26, 4.32, 45.73], [3.06, 6.66, 45.65], [5.89, 3.78, 44.08], [3.96, 6.13, 44.08], [5.85, 8.62, 44.08], [9.71, 1.27, 44.08], [3.87, 4.23, 44.08], [5.86, 6.67, 44.08], [4.12, 9.26, 44.08], [0.2, 1.71, 44.08], [3.04, 8.71, 42.47], [6.8, 1.19, 42.47], [8.7, 3.69, 42.47], [1.17, 6.2, 42.47], [1.02, 9.16, 42.47], [8.71, 1.74, 42.47], [1.27, 4.33, 42.47], [3.05, 6.64, 42.47], [5.89, 3.78, 40.87], [3.96, 6.13, 40.86], [5.85, 8.62, 40.87], [9.71, 1.27, 40.86], [3.87, 4.23, 40.87], [5.86, 6.67, 40.86], [4.12, 9.26, 40.87], [0.2, 1.71, 40.86], [3.04, 8.71, 39.26], [6.8, 1.19, 39.26], [8.7, 3.69, 39.26], [1.17, 6.2, 39.26], [1.02, 9.16, 39.26], [8.71, 1.74, 39.26], [1.27, 4.33, 39.26], [3.05, 6.64, 39.26], [5.89, 3.78, 37.65], [3.96, 6.13, 37.65], [5.85, 8.62, 37.65], [9.71, 1.27, 37.65], [3.87, 4.23, 37.65], [5.86, 6.67, 37.65], [4.12, 9.26, 37.65], [0.2, 1.71, 37.65], [3.05, 8.74, 36.01], [6.81, 1.21, 36.06], [8.7, 3.69, 36.06], [1.18, 6.19, 36.06], [1.02, 9.17, 36.05], [8.71, 1.72, 36.07], [1.26, 4.32, 36.01], [3.04, 6.67, 36.08], [5.91, 3.82, 34.32], [3.97, 6.15, 34.51], [5.87, 8.62, 34.46], [9.75, 1.28, 34.49], [3.88, 4.25, 34.49], [5.88, 6.66, 34.48], [4.13, 9.27, 34.38], [0.23, 1.75, 34.51], [3.06, 8.81, 32.69], [6.84, 1.25, 32.87], [8.76, 3.7, 32.86], [1.22, 6.23, 32.83], [1.04, 9.21, 32.84], [8.74, 1.75, 32.9], [1.36, 4.38, 32.71], [3.06, 6.73, 32.91], [6.02, 3.78, 30.95], [4.22, 6.04, 31.64], [5.75, 8.64, 31.47], [9.99, 1.35, 31.54], [4.13, 4.27, 31.44], [5.83, 6.84, 31.45], [4.18, 9.45, 31.12], [0.28, 1.93, 31.49], [-2.56, 8.77, 49.1], [1.33, 1.1, 48.51], [2.83, 3.61, 48.65], [7.12, 6.16, 48.63], [-4.52, 9.2, 48.79], [2.99, 1.8, 48.74], [6.97, 4.41, 49.03], [-2.61, 6.83, 48.75], [0.18, 3.85, 47.42], [-1.7, 6.2, 47.28], [0.22, 8.62, 47.31], [4.05, 1.26, 47.28], [-1.83, 4.29, 47.28], [0.2, 6.66, 47.27], [-1.53, 9.26, 47.39], [5.89, 1.76, 47.22], [-2.63, 8.73, 45.74], [1.12, 1.2, 45.63], [3.01, 3.7, 45.67], [6.89, 6.2, 45.65], [-4.66, 9.16, 45.67], [3.03, 1.73, 45.67], [6.95, 4.32, 45.73], [-2.63, 6.66, 45.65], [0.19, 3.78, 44.08], [-1.74, 6.13, 44.08], [0.16, 8.62, 44.08], [4.02, 1.27, 44.08], [-1.82, 4.23, 44.08], [0.17, 6.67, 44.08], [-1.58, 9.26, 44.08], [5.9, 1.71, 44.08], [-2.65, 8.71, 42.47], [1.11, 1.19, 42.47], [3.01, 3.69, 42.47], [6.87, 6.2, 42.47], [-4.67, 9.16, 42.47], [3.01, 1.74, 42.47], [6.96, 4.33, 42.47], [-2.64, 6.64, 42.47], [0.19, 3.78, 40.87], [-1.74, 6.13, 40.86], [0.16, 8.62, 40.87], [4.02, 1.27, 40.86], [-1.82, 4.23, 40.87], [0.17, 6.67, 40.86], [-1.58, 9.26, 40.87], [5.9, 1.71, 40.86], [-2.65, 8.71, 39.26], [1.11, 1.19, 39.26], [3.01, 3.69, 39.26], [6.87, 6.2, 39.26], [-4.67, 9.16, 39.26], [3.01, 1.74, 39.26], [6.96, 4.33, 39.26], [-2.64, 6.64, 39.26], [0.19, 3.78, 37.65], [-1.74, 6.13, 37.65], [0.16, 8.62, 37.65], [4.02, 1.27, 37.65], [-1.82, 4.23, 37.65], [0.17, 6.67, 37.65], [-1.58, 9.26, 37.65], [5.9, 1.71, 37.65], [-2.65, 8.74, 36.02], [1.12, 1.21, 36.07], [3.01, 3.69, 36.05], [6.87, 6.19, 36.06], [-4.67, 9.17, 36.06], [3.03, 1.73, 36.06], [6.95, 4.31, 36.01], [-2.65, 6.66, 36.08], [0.21, 3.83, 34.32], [-1.73, 6.14, 34.51], [0.18, 8.62, 34.44], [4.07, 1.28, 34.48], [-1.82, 4.24, 34.5], [0.18, 6.66, 34.47], [-1.56, 9.26, 34.39], [5.92, 1.75, 34.49], [-2.64, 8.76, 32.71], [1.19, 1.27, 32.91], [3.08, 3.71, 32.85], [6.91, 6.21, 32.83], [-4.63, 9.24, 32.89], [3.07, 1.77, 32.89], [7.03, 4.35, 32.68], [-2.64, 6.68, 32.9], [0.36, 3.83, 30.97], [-1.5, 6.0, 31.6], [-0.0, 8.58, 31.41], [4.24, 1.28, 31.47], [-1.55, 4.21, 31.46], [0.13, 6.78, 31.42], [-1.59, 9.37, 31.13], [5.92, 1.87, 31.43]], "relaxed_positions_A": [[1.9, 1.1, 6.9], [5.69, 9.85, 8.47], [-0.0, 2.19, 10.02], [1.9, 1.1, 13.04], [0.0, 0.0, 14.61], [0.0, 2.19, 16.18], [1.9, 1.1, 19.24], [0.0, 0.0, 20.8], [0.0, 2.19, 22.37], [1.93, 1.08, 25.39], [5.68, 9.84, 26.92], [0.0, 2.19, 28.46], [0.0, 4.38, 6.9], [9.48, 3.28, 8.47], [-1.9, 5.48, 10.02], [0.0, 4.38, 13.04], [-1.9, 3.29, 14.61], [-1.9, 5.48, 16.18], [0.0, 4.38, 19.24], [-1.9, 3.29, 20.8], [-1.9, 5.48, 22.37], [0.02, 4.41, 25.38], [-1.9, 3.3, 26.91], [-1.9, 5.49, 28.51], [-1.9, 7.67, 6.9], [7.59, 6.57, 8.47], [-3.8, 8.77, 10.02], [-1.9, 7.67, 13.04], [-3.8, 6.57, 14.61], [-3.8, 8.77, 16.18], [-1.9, 7.67, 19.24], [-3.8, 6.57, 20.8], [-3.8, 8.77, 22.37], [-1.89, 7.7, 25.41], [-3.79, 6.59, 26.94], [-3.83, 8.76, 28.55], [5.7, 1.1, 6.9], [-1.9, 9.85, 8.47], [3.79, 2.19, 10.02], [5.69, 1.1, 13.04], [3.8, 0.0, 14.61], [3.8, 2.19, 16.18], [5.69, 1.1, 19.24], [3.8, 0.0, 20.8], [3.8, 2.19, 22.37], [5.69, 1.07, 25.39], [-1.9, 9.87, 27.0], [3.8, 2.21, 28.55], [3.8, 4.38, 6.9], [1.89, 3.28, 8.47], [1.9, 5.48, 10.02], [3.8, 4.38, 13.04], [1.9, 3.29, 14.61], [1.9, 5.48, 16.18], [3.8, 4.38, 19.24], [1.9, 3.29, 20.8], [1.9, 5.48, 22.37], [3.8, 4.39, 25.38], [1.9, 3.28, 26.92], [1.9, 5.46, 28.56], [1.9, 7.67, 6.9], [-0.0, 6.57, 8.47], [-0.0, 8.77, 10.02], [1.9, 7.67, 13.04], [0.0, 6.57, 14.61], [0.0, 8.77, 16.18], [1.9, 7.67, 19.24], [0.0, 6.57, 20.8], [0.0, 8.77, 22.37], [1.9, 7.65, 25.38], [0.0, 6.59, 26.95], [0.05, 8.77, 28.52], [9.49, 1.1, 6.9], [1.89, 9.85, 8.47], [7.59, 2.19, 10.02], [9.49, 1.1, 13.04], [7.59, 0.0, 14.61], [7.59, 2.19, 16.18], [9.49, 1.1, 19.24], [7.59, 0.0, 20.8], [7.59, 2.19, 22.37], [9.49, 1.11, 25.36], [1.94, 9.84, 26.94], [7.6, 2.21, 28.52], [7.59, 4.38, 6.9], [5.69, 3.28, 8.47], [5.69, 5.48, 10.02], [7.59, 4.38, 13.04], [5.69, 3.29, 14.61], [5.69, 5.48, 16.18], [7.59, 4.38, 19.24], [5.69, 3.29, 20.8], [5.69, 5.48, 22.37], [7.6, 4.4, 25.36], [5.71, 3.27, 26.89], [5.71, 5.46, 28.49], [5.7, 7.67, 6.9], [3.79, 6.57, 8.47], [3.79, 8.77, 10.02], [5.69, 7.67, 13.04], [3.8, 6.57, 14.61], [3.8, 8.77, 16.18], [5.69, 7.67, 19.24], [3.8, 6.57, 20.8], [3.8, 8.77, 22.37], [5.7, 7.64, 25.37], [3.79, 6.59, 26.96], [3.81, 8.77, 28.49], [3.13, 8.77, 49.12], [7.02, 1.1, 48.53], [8.52, 3.6, 48.67], [1.43, 6.16, 48.65], [1.17, 9.19, 48.82], [8.68, 1.8, 48.76], [1.28, 4.41, 49.05], [3.08, 6.83, 48.78], [5.87, 3.84, 47.44], [3.99, 6.2, 47.31], [5.91, 8.61, 47.33], [9.74, 1.26, 47.3], [3.85, 4.29, 47.3], [5.89, 6.66, 47.29], [4.15, 9.26, 47.42], [0.19, 1.76, 47.25], [3.06, 8.73, 45.76], [6.81, 1.2, 45.65], [8.7, 3.7, 45.69], [1.19, 6.19, 45.67], [1.02, 9.16, 45.69], [8.71, 1.73, 45.69], [1.25, 4.32, 45.76], [3.06, 6.66, 45.68], [5.88, 3.78, 44.1], [3.95, 6.12, 44.1], [5.85, 8.62, 44.1], [9.71, 1.27, 44.1], [3.86, 4.23, 44.1], [5.86, 6.67, 44.1], [4.11, 9.26, 44.1], [0.2, 1.71, 44.1], [3.04, 8.71, 42.49], [6.8, 1.19, 42.49], [8.7, 3.69, 42.49], [1.17, 6.2, 42.49], [1.02, 9.16, 42.49], [8.7, 1.74, 42.49], [1.26, 4.33, 42.49], [3.04, 6.64, 42.49], [5.88, 3.78, 40.89], [3.95, 6.12, 40.89], [5.85, 8.62, 40.89], [9.71, 1.27, 40.89], [3.86, 4.23, 40.89], [5.86, 6.67, 40.89], [4.11, 9.26, 40.89], [0.2, 1.71, 40.89], [3.04, 8.71, 39.28], [6.8, 1.19, 39.28], [8.7, 3.69, 39.28], [1.17, 6.2, 39.28], [1.02, 9.16, 39.28], [8.7, 1.74, 39.28], [1.26, 4.33, 39.28], [3.04, 6.64, 39.28], [5.88, 3.78, 37.67], [3.95, 6.12, 37.67], [5.85, 8.62, 37.67], [9.71, 1.27, 37.67], [3.86, 4.23, 37.67], [5.86, 6.67, 37.67], [4.11, 9.26, 37.67], [0.2, 1.71, 37.67], [3.04, 8.75, 36.03], [6.8, 1.21, 36.08], [8.7, 3.68, 36.08], [1.17, 6.18, 36.08], [1.02, 9.17, 36.07], [8.71, 1.72, 36.08], [1.26, 4.31, 36.03], [3.03, 6.67, 36.1], [5.91, 3.83, 34.34], [3.96, 6.15, 34.53], [5.87, 8.61, 34.48], [9.75, 1.27, 34.51], [3.88, 4.26, 34.51], [5.88, 6.66, 34.48], [4.13, 9.26, 34.39], [0.22, 1.76, 34.51], [3.06, 8.81, 32.7], [6.84, 1.25, 32.9], [8.76, 3.69, 32.88], [1.22, 6.22, 32.86], [1.04, 9.21, 32.86], [8.74, 1.75, 32.91], [1.37, 4.37, 32.73], [3.06, 6.73, 32.92], [6.03, 3.78, 30.98], [4.22, 6.04, 31.66], [5.75, 8.62, 31.48], [9.98, 1.36, 31.55], [4.12, 4.26, 31.43], [5.83, 6.83, 31.44], [4.19, 9.46, 31.09], [0.28, 1.93, 31.49], [-2.57, 8.77, 49.12], [1.32, 1.1, 48.53], [2.83, 3.6, 48.67], [7.12, 6.16, 48.65], [-4.52, 9.19, 48.82], [2.99, 1.8, 48.76], [6.97, 4.41, 49.05], [-2.62, 6.83, 48.78], [0.18, 3.84, 47.44], [-1.71, 6.2, 47.31], [0.21, 8.61, 47.33], [4.05, 1.26, 47.3], [-1.84, 4.29, 47.3], [0.2, 6.66, 47.29], [-1.54, 9.26, 47.42], [5.89, 1.76, 47.25], [-2.64, 8.73, 45.76], [1.12, 1.2, 45.65], [3.0, 3.7, 45.69], [6.88, 6.19, 45.67], [-4.67, 9.16, 45.69], [3.02, 1.73, 45.69], [6.95, 4.32, 45.76], [-2.64, 6.66, 45.68], [0.19, 3.78, 44.1], [-1.74, 6.12, 44.1], [0.16, 8.62, 44.1], [4.02, 1.27, 44.1], [-1.83, 4.23, 44.1], [0.16, 6.67, 44.1], [-1.58, 9.26, 44.1], [5.89, 1.71, 44.1], [-2.66, 8.71, 42.49], [1.1, 1.19, 42.49], [3.0, 3.69, 42.49], [6.86, 6.2, 42.49], [-4.68, 9.16, 42.49], [3.01, 1.74, 42.49], [6.96, 4.33, 42.49], [-2.65, 6.64, 42.49], [0.19, 3.78, 40.89], [-1.74, 6.12, 40.89], [0.16, 8.62, 40.89], [4.02, 1.27, 40.89], [-1.83, 4.23, 40.89], [0.16, 6.67, 40.89], [-1.58, 9.26, 40.89], [5.89, 1.71, 40.89], [-2.66, 8.71, 39.28], [1.1, 1.19, 39.28], [3.0, 3.69, 39.28], [6.86, 6.2, 39.28], [-4.68, 9.16, 39.28], [3.01, 1.74, 39.28], [6.96, 4.33, 39.28], [-2.65, 6.64, 39.28], [0.19, 3.78, 37.67], [-1.74, 6.12, 37.67], [0.16, 8.62, 37.67], [4.02, 1.27, 37.67], [-1.83, 4.23, 37.67], [0.16, 6.67, 37.67], [-1.58, 9.26, 37.67], [5.89, 1.71, 37.67], [-2.65, 8.75, 36.04], [1.11, 1.21, 36.08], [3.01, 3.68, 36.07], [6.86, 6.18, 36.08], [-4.68, 9.17, 36.07], [3.02, 1.72, 36.07], [6.95, 4.31, 36.03], [-2.66, 6.67, 36.1], [0.21, 3.84, 34.34], [-1.73, 6.14, 34.53], [0.18, 8.61, 34.47], [4.07, 1.27, 34.5], [-1.83, 4.25, 34.51], [0.18, 6.65, 34.48], [-1.56, 9.25, 34.4], [5.92, 1.75, 34.5], [-2.65, 8.77, 32.73], [1.19, 1.27, 32.93], [3.09, 3.69, 32.86], [6.91, 6.21, 32.85], [-4.65, 9.25, 32.9], [3.07, 1.76, 32.9], [7.03, 4.35, 32.69], [-2.64, 6.69, 32.92], [0.38, 3.85, 31.0], [-1.49, 6.0, 31.64], [0.01, 8.56, 31.45], [4.24, 1.26, 31.49], [-1.56, 4.21, 31.46], [0.14, 6.76, 31.43], [-1.58, 9.36, 31.13], [5.93, 1.87, 31.44]], "largest_force_eV_per_A": 0.02}, "run_times": ["structure search with the learned potential PET-MAD and D3 (300 atoms): 1,028 s on 16 vCPUs (AMD EPYC).", "r²SCAN+rVV10 potentials and edges of a bulk crystal in our DFT code, 2 runs (3 to 8 atoms): 4 to 6 s each on 16 vCPUs (AMD EPYC).", "HSE06 band edges of a bulk crystal in our DFT code, 2 runs (3 to 8 atoms): 7 to 8 s each on 16 vCPUs (AMD EPYC).", "r²SCAN+rVV10 relaxation of a slab in our DFT code, 3 runs (108 to 300 atoms): 89 to 2,178 s each on 16 vCPUs (Intel Xeon).", "r²SCAN+rVV10 single point of a slab in our DFT code, 3 runs (108 to 300 atoms): 42 to 402 s each on 16 vCPUs (Intel Xeon)."]}